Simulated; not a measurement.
{"material": "Fd-3m ScNi₂(100) on Fm-3m RbBr(100)", "family": "metals on semiconductors and insulators", "design": {"substrate": "RbBr", "film": "ScNi2", "fit": 1}, "method": "One abrupt interface between two stoichiometric slabs in vacuum, at 0 K, with the film strained to the substrate. Indices are on the axes of each space group's standard setting. Each crystal was relaxed beforehand in r²SCAN+rVV10 in VASP. The learned potential PET-MAD ranked its faces and endings, and with D3 chose the arrangement, and but for magnetic metals and some other magnets set the film's thinning and inner displacements and each slab's far face, which DFT holds as they are. r²SCAN+rVV10 in our DFT code (PAW, 480 eV, dipole correction) relaxed up to 6 Å on each side of the interface, and the same atoms of each slab alone, for up to three pairs of endings. The values are those of the pair with the highest work of separation less the cost of its two cuts, which is the potential's less what the bare slabs gain in DFT. Band edges are those of the unstrained bulk crystals in HSE06, plus any spin–orbit shift from r²SCAN in VASP, lined up by the atoms' potentials in each slab's middle, and followed to the interface along any field there.", "check_against_measurements": {"summary": "The barriers were compared with published measurements on 249 pairs, whatever face was measured and with a pair's two barriers related by its measured gap, and were 0.45 eV off for electrons and 0.53 for holes (root mean square), with the largest misses on wide gaps. Their differences between two substrates under one metal beat predicting none, though for electrons only narrowly without the gaps of over 5 eV, but those between two metals on one substrate didn't: they were 0.44 eV off against 0.38, though 70% of those measured at 0.2 eV or more had the right sign. The works were compared with those of 62 pairs, mostly from liquid drops on ceramics or glass and then raised by 28% (the median by which the solid metals' calculated surface energies exceed their liquids' measured surface tensions), and were 0.76 J/m² too high on average, most of all on nitrides, SiC and diamond, and their differences were worse than predicting none (1.04 against 0.54 J/m²). The dipole is unchecked. Where two metals' barriers were calculated to differ by 0.65 eV or more, the measured difference was typically a third of that, so a ranking of metals is the calculation's, and may not hold in real contacts. The 25 electron barriers that were calculated at 0.6 eV or less, with 1.5 eV or more for holes, were 0.5 eV too low on average. About a fifth of the library was added after this comparison: most of its magnets, ordered alloys and semimetals, every crystal of over 24 atoms, and those with Pr, Nd or a noble gas. Eleven electron barriers with those metals, seven of them Cr's, were then 0.77 eV off, or 0.43 without Cr on BN, which was 2.2 eV too low. Three more were stopped unfinished.", "properties": {"electron barrier": {"bar": "missed, with an error in a change of substrate of 0.63 eV, against a bar of 0.40 and 1.31 for predicting no change", "least_change_taken_as_resolved": "0.65 eV"}, "hole barrier": {"bar": "missed, with an error in a change of substrate of 0.80 eV, against a bar of 0.40 and 1.71 for predicting no change", "least_change_taken_as_resolved": "0.8 eV"}}, "failed": {"a barrier's change between two metals on one substrate": "an error of 0.44 eV, against a bar of 0.40 and 0.38 for predicting no change", "work of separation": "an error in a change of 1.04 J/m², against a bar of 0.45 and 0.54 for predicting no change"}}, "known_limit": "Against measurements of liquid metals on crystals with a gap, this method's works of separation did worse than predicting no change. They are those of ideal, clean faces, and can be many times the measured ones, above all on diamond, SiC and nitrides. Our DFT code often warns that a k-mesh, which is shifted off Γ, lacks the crystal's symmetry. For 107 bulk crystals with that warning, the HSE06 gaps were within 0.1 eV of VASP's. Its effect on the slabs is untested.", "warnings": ["Nothing tests how far the two crystals would react in time, or whether this interface could be grown. Other faces, endings or oxygen contents can give very different values."], "substrate": {"formula": "RbBr", "space_group": "Fm-3m", "lattice_lengths_A": [6.857, 6.857, 6.857], "face": "(100)", "cells_in_the_ending": 1, "outer_planes_before_relaxing": "RbBr, RbBr at 3.4 Å", "on_the_relaxed_bare_face": "each element's outermost atom lies at a depth of 0.0 Å for Br and 0.0 Å for Rb", "hse06_gap_eV": 5.36, "r2scan_rvv10_gap_without_spin_orbit_coupling_eV": 4.85, "spin_orbit_coupling_included": true, "bare_ionisation_energy_eV": 6.38, "bare_electron_affinity_eV": 1.02}, "film": {"formula": "ScNi2", "space_group": "Fd-3m", "lattice_lengths_A": [6.838, 6.838, 6.838], "face": "(100)", "cells_in_the_ending": 1, "outer_planes_before_relaxing": "Sc, Ni₂ at 0.9 Å, Sc at 1.7 Å, Ni₂ at 2.6 Å", "on_the_relaxed_bare_face": "each element's outermost atom lies at a depth of 0.0 Å for Sc and 0.8 Å for Ni", "note": "The lattice lengths are the unstrained crystal's, and the bare levels the strained film's.", "bare_work_function_eV": 3.35}, "fit": "1 cell of ScNi₂(100) on 1 of RbBr(100), with [01-1] along [011], in 23.5 Å² and 33 atoms; the film is strained by +0.3% and +0.3% in the plane and −0.2% along its normal", "values": {"electron_barrier_eV": 0.85, "hole_barrier_eV": 4.51, "work_of_separation_J_per_m2": 0.89, "shortest_distance_across_A": 2.74, "interface_dipole_eV": 1.48}, "standard_errors": {}, "definitions": {"electron_barrier_eV": "The substrate's conduction edge less the Fermi level.", "hole_barrier_eV": "The Fermi level less the substrate's valence edge.", "work_of_separation_J_per_m2": "The energy to part the interface into two relaxed slabs, with the film still strained.", "shortest_distance_across_A": "The shortest distance between an atom of the substrate and one of the film.", "interface_dipole_eV": "How far joining raises the film's levels against the substrate's, from where a common vacuum level puts them."}, "search": ["the learned potential PET-MAD, with D3's dispersion, relaxed 30 placings of 3 pairs of endings, and has a work of separation of 0.96 J/m² for this one", "RbBr ends, before relaxing and in one cell of its face, in RbBr, RbBr at 3.4 Å", "ScNi₂ ends, before relaxing and in one cell of its face, in Sc, Ni₂ at 0.9 Å, Sc at 1.7 Å, Ni₂ at 2.6 Å"], "other_endings": ["in the same DFT with ScNi₂ ending in Ni₂, Sc at 0.9 Å, Ni₂ at 1.7 Å, Sc at 2.6 Å, which ranks 0.33 J/m² behind: electron barrier 0.86 eV, hole barrier 4.50 eV, dipole +2.45 eV and work of separation 0.54 J/m², with a bare work function of 4.33 eV for ScNi₂ and Ni–Br nearest across (its joined cell's furthest atom, of Rb, moved 0.29 Å)", "in the same DFT with ScNi₂ ending in Ni, Sc at 0.9 Å, Ni₂ at 1.7 Å, Sc at 2.6 Å (the cut goes through a plane of Ni₂, and leaves it partly filled, with Ni), which ranks 0.41 J/m² behind: electron barrier 0.66 eV, hole barrier 4.70 eV, dipole +2.19 eV and work of separation 0.69 J/m², with a bare work function of 3.87 eV for ScNi₂ and Ni–Br nearest across (its joined cell's furthest atom, of Ni, moved 0.57 Å)"], "bonding": "shortest distance across 2.74 Å (Sc–Br, the film's atom first); contacts within 1.17 times their covalent radii and 0.7 Å of both atoms' shortest: Sc–Br 4.3 per nm² at 2.74 Å, Ni–Rb 8.5 per nm² at 3.55–3.56 Å", "structure": {"cell_A": [[4.848, 0.0, 0.0], [0.0, 4.848, 0.0], [0.0, 0.0, 44.8]], "symbols": "Rb Br Rb Br Rb Br Rb Br Rb Br Rb Br Ni Ni Sc Ni Ni Sc Ni Ni Sc Ni Ni Sc Ni Ni Sc Ni Ni Sc Ni Ni Sc", "substrate_atoms": 12, "positions_from_the_learned_potential_A": [[2.42, 2.42, 7.09], [4.85, 4.85, 7.09], [0.01, 0.01, 10.5], [2.42, 2.42, 10.51], [2.42, 2.42, 13.94], [0.0, 0.0, 13.94], [0.0, 0.0, 17.37], [2.42, 2.42, 17.37], [2.42, 2.4, 20.73], [4.85, 4.82, 20.93], [0.02, 4.85, 24.41], [2.45, 2.42, 24.19], [1.17, 2.45, 37.71], [3.69, 2.45, 37.71], [0.0, 0.03, 37.15], [2.42, 3.67, 36.15], [2.42, 1.24, 36.15], [4.85, 2.45, 35.37], [3.64, 0.03, 34.5], [1.2, 0.03, 34.5], [2.42, 2.45, 33.67], [4.84, 1.24, 32.81], [4.84, 3.67, 32.8], [2.42, 0.03, 31.98], [1.21, 2.45, 31.11], [3.63, 2.45, 31.11], [4.84, 0.03, 30.3], [2.42, 3.66, 29.38], [2.42, 1.24, 29.39], [0.0, 2.46, 28.65], [3.68, 0.03, 27.77], [1.16, 0.03, 27.77], [2.43, 2.43, 26.89]], "relaxed_positions_A": [[2.42, 2.42, 7.09], [4.85, 4.85, 7.09], [0.01, 0.01, 10.5], [2.42, 2.42, 10.51], [2.42, 2.42, 13.94], [0.0, 0.0, 13.94], [0.0, 0.0, 17.37], [2.42, 2.42, 17.37], [2.42, 2.41, 20.77], [4.85, 4.84, 20.84], [0.01, 4.85, 24.39], [2.43, 2.43, 24.17], [1.17, 2.45, 37.72], [3.69, 2.45, 37.71], [0.0, 0.02, 37.16], [2.43, 3.66, 36.15], [2.43, 1.23, 36.15], [4.85, 2.45, 35.37], [3.65, 0.02, 34.5], [1.2, 0.02, 34.5], [2.43, 2.45, 33.67], [4.85, 1.24, 32.81], [4.85, 3.66, 32.81], [2.42, 0.02, 31.96], [1.22, 2.45, 31.11], [3.63, 2.45, 31.11], [4.85, 0.02, 30.29], [2.42, 3.65, 29.37], [2.43, 1.24, 29.37], [0.0, 2.45, 28.66], [3.7, 0.02, 27.75], [1.15, 0.02, 27.75], [2.43, 2.43, 26.9]], "largest_force_eV_per_A": 0.032}, "run_times": ["structure search with the learned potential PET-MAD and D3 (33 atoms): 87 s on 16 vCPUs (AMD EPYC).", "r²SCAN+rVV10 potentials and edges of a bulk crystal in our DFT code (2 atoms): 4 s on 16 vCPUs (AMD EPYC).", "HSE06 band edges of a bulk crystal in our DFT code (2 atoms): 5 s on 16 vCPUs (AMD EPYC).", "r²SCAN+rVV10 relaxation of a slab in our DFT code, 7 runs (12 to 33 atoms): 11 to 314 s each on 16 vCPUs (AMD EPYC, Intel Xeon).", "r²SCAN+rVV10 single point of a slab in our DFT code, 7 runs (12 to 33 atoms): 17 to 113 s each on 16 vCPUs (AMD EPYC, Intel Xeon)."]}